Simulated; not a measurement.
{"property": "nucleation of a metal on a surface: a small cluster, flat against heaped", "metal": "Mg", "atoms": 4, "substrate": "monolayer h-BN", "series": ["Mg clusters on monolayer h-BN, by the number of atoms", "Clusters of 4 atoms on monolayer h-BN, by the metal", "Clusters of 4 Mg atoms, by the substrate"], "slab": "It's one free-standing layer. Its cell has 50 atoms.", "method": "Plane-wave PAW DFT, with a dipole correction, a 2×2 k-mesh and 0.03 eV of Gaussian smearing, from which the energies are extrapolated to none. r²SCAN+rVV10 (cutoff 510 eV) chose the structures. PBEsol (510 eV) and rev-vdW-DF2 (510 eV) relaxed those again wherever they give a value, with no wider search. Each of these has its own lattice constant. HSE06+D3(BJ) (510 eV) gives single points on r²SCAN+rVV10's structures. In the DFT code each final energy had a search for lower electronic states with collinear spins, which doesn't try every magnetic order. There is no spin–orbit, zero-point or thermal term, and no vibrations were calculated. The free atom is in each method's lowest state, which needn't be the real atom's.", "search": "The learned potentials PET-MAD-S v1.6.0 and PET-OMat-S v1.0.0 (with D3) and a third one relaxed 450 random, grown and altered starts, and any that split or came within 4.3 Å of its periodic image was dropped. r²SCAN+rVV10 at 450 eV on a 1×1 k-mesh shifted off Γ began to relax 18 of their low structures, and went on with 8, of which 4 had the full settings. A potential also chose some of the relaxations' steps, but every structure here ends on DFT's own forces (at most 0.06 eV/Å, or 0.08 in the other relaxed methods).", "definitions": "A cluster is heaped if an atom sits on top of others, or stands over 1.2 Å above one and clearly further from the slab, so an upright one counts. Any other is called flat, and can be tilted, puckered or even three-dimensional. Either may be a saddle. One under which a bond of the slab has parted counts apart, as reacted. Reactions, alloying and defects weren't searched for. But for their difference, the energies are of the lower of flat and heaped, and a positive binding is a gain.", "known_errors": "This method missed our own marks against measurements. In r²SCAN+rVV10, dimers' binding on metals had a median error of 47% (0.09 eV; always guessing the measured median gives 34%), too strong in 6 of 14, with the right sign in 10 of 11 changes over 0.1 eV. Lone atoms' binding, nearly all on metals, had a median error of 26% (0.53 eV; always guessing the measured median gives 15%), too strong in 21 of 26, with the right sign in 48 of 62 changes over 0.1 eV. Whether the flat cluster of six is the lower gave the observed wetting in 50 of 59 pairs, and wrongly said 'wets' in 9 and 'does not wet' in 0, while guessing that metals alone are wetted gets 50. No nitride, silica or passivated face was among these. A search of twice the effort from another seed, on 25 random pairs of this sort, ended over 0.1 eV lower for 8 of 129 structures and as much higher for 1 (by at most 1.2 eV, or 11% of that one's binding against free atoms). It found 6 forms that the first hadn't, and missed 3. With a denser mesh (and a metal one layer thicker) or a wider sheet, the binding per atom of 12 clusters of four against free atoms moved by at most 0.09 eV (2%). Heaped less flat moved by at most 0.11 eV (10% of its mean size), but for one case whose new search missed the lowest heap, by 2.0 eV.", "doubts": ["Some of these results are doubtful; see the notes after them."], "energies_eV": {"heaped less flat, for the whole cluster (positive if flat is lower)": {"r²SCAN+rVV10": -0.64, "PBEsol": -0.67, "rev-vdW-DF2": -0.37, "HSE06+D3(BJ)": -0.29}, "binding per atom, against lone adatoms": {"r²SCAN+rVV10": 0.4, "PBEsol": 0.43, "rev-vdW-DF2": 0.22, "HSE06+D3(BJ)": 0.24}, "binding of the last atom, against a lone adatom": {"r²SCAN+rVV10": 0.96, "PBEsol": 1.03, "rev-vdW-DF2": 0.55}, "energy per atom over the bulk metal": {"r²SCAN+rVV10": 1.28, "PBEsol": 1.22, "rev-vdW-DF2": 1.01}, "binding per atom, against free atoms": {"r²SCAN+rVV10": 0.54, "PBEsol": 0.5, "rev-vdW-DF2": 0.37, "HSE06+D3(BJ)": 0.51}, "binding against two clusters, of 2 and 2 atoms": {"r²SCAN+rVV10": 1.31, "PBEsol": 1.37, "rev-vdW-DF2": 0.75, "HSE06+D3(BJ)": 0.62}}, "agreement_on_the_sign": {"heaped less flat, for the whole cluster (positive if flat is lower)": "all 4 DFT methods agree", "binding per atom, against lone adatoms": "all 4 DFT methods agree"}, "structures_in_r²SCAN+rVV10": {"surface_cell_ang": [[12.5, 0.0], [6.25, 10.82]], "flat": {"shape": "planar", "raised_atoms": 0, "distances_between_neighbours_ang": [3.1, 3.36, 3.36, 3.39, 3.39], "each_atom's_nearest_in_the_slab_ang": ["B 3.61", "N 3.74", "N 3.67", "N 3.73"], "heights_over_the_clean_slab's_highest_atom_but_H_ang": [3.5, 3.49, 3.62, 3.62], "largest_move_of_a_slab_atom_but_H_ang": 0.04, "bader_charge_e": 0.18, "atoms'_Hirshfeld_moments_muB": [0.0, 0.0, 0.0, 0.0], "moment_of_the_cell_muB": 0.0, "highest_filled_and_lowest_empty_level_on_the_mesh_from_the_vacuum_eV": [-3.78, -2.5], "binding_within_the_cluster_lifted_off_and_frozen_eV": 0.93, "binding_of_that_frozen_cluster_to_the_slab_eV": 0.58, "distance_to_its_periodic_image_ang": 7.7, "atoms_from_its_middle_ang": ["Mg -1.57 0.07 -0.06", "Mg 1.53 -0.07 -0.07", "Mg 0.15 2.99 0.06", "Mg -0.11 -2.99 0.06"], "nearest_slab_atoms_ang": ["B -2.15 0.48 -3.59", "N 0.35 3.36 -3.59", "N -2.15 -0.97 -3.59", "N -0.90 -3.13 -3.59", "N 1.60 1.20 -3.59", "B 0.35 -3.86 -3.57", "B 0.35 0.48 -3.60", "N -0.90 1.20 -3.60", "B 2.85 0.48 -3.57", "B -0.90 2.64 -3.59", "N 0.35 -0.97 -3.59", "N 2.85 -0.97 -3.57", "B 1.60 -1.69 -3.58", "B 1.60 2.64 -3.58", "B -0.90 -1.69 -3.59", "N 1.60 -3.13 -3.57", "B 0.35 4.81 -3.56"]}, "heaped": {"shape": "three-dimensional", "raised_atoms": 1, "distances_between_neighbours_ang": [3.05, 3.05, 3.05, 3.06, 3.06, 3.06], "each_atom's_nearest_in_the_slab_ang": ["N 6.26", "N 3.82", "N 3.84", "N 3.79"], "heights_over_the_clean_slab's_highest_atom_but_H_ang": [6.18, 3.68, 3.69, 3.67], "largest_move_of_a_slab_atom_but_H_ang": 0.07, "bader_charge_e": 0.13, "atoms'_Hirshfeld_moments_muB": [0.0, 0.0, 0.0, 0.0], "moment_of_the_cell_muB": 0.0, "highest_filled_and_lowest_empty_level_on_the_mesh_from_the_vacuum_eV": [-4.52, -2.56], "binding_within_the_cluster_lifted_off_and_frozen_eV": 1.77, "binding_of_that_frozen_cluster_to_the_slab_eV": 0.39, "distance_to_its_periodic_image_ang": 9.6, "atoms_from_its_middle_ang": ["Mg 0.00 0.01 1.88", "Mg 1.72 0.39 -0.62", "Mg -0.51 -1.69 -0.62", "Mg -1.20 1.28 -0.64"], "nearest_slab_atoms_ang": ["N -1.26 2.07 -4.34", "N 2.49 -0.09 -4.34", "N -1.26 -2.26 -4.33", "B -0.01 1.35 -4.36", "B 2.49 1.35 -4.33", "B -1.26 -0.81 -4.35", "B -2.51 1.35 -4.33", "B 1.24 -0.81 -4.35", "B -0.01 -2.98 -4.33", "N 1.24 2.07 -4.34", "N -0.01 -0.09 -4.38", "N 1.24 -2.26 -4.34", "N -2.51 -0.09 -4.34"]}}, "states_in_HSE06+D3(BJ)": {"flat": {"moment_of_the_cell_muB": 0.0, "highest_filled_and_lowest_empty_level_on_the_mesh_from_the_vacuum_eV": [-3.94, -2.29]}, "heaped": {"moment_of_the_cell_muB": 0.0, "highest_filled_and_lowest_empty_level_on_the_mesh_from_the_vacuum_eV": [-4.68, -2.35]}, "clean slab": {"band_edges_from_the_vacuum_on_a_3x3_mesh_through_Gamma_eV": [-6.57, -0.9]}, "D3's_part_of_heaped_less_flat_which_can_jump_with_coordination_eV": 0.36}, "beyond_DFT": "RPA single points on r²SCAN+rVV10's structures put the heaped cluster -0.49 eV from the flat one. They take PBEsol's orbitals without spin, a cutoff of 570 eV, a screening cutoff of 300 eV and the same k-mesh, and their convergence in those wasn't tested.", "lone_adatom": {"binding_against_the_free_atom_eV": {"r²SCAN+rVV10": 0.14, "PBEsol": 0.06, "rev-vdW-DF2": 0.15, "HSE06+D3(BJ)": 0.27}, "in_r²SCAN+rVV10": {"each_atom's_nearest_in_the_slab_ang": ["N 3.69"], "heights_over_the_clean_slab's_highest_atom_but_H_ang": [3.58], "largest_move_of_a_slab_atom_but_H_ang": 0.05, "bader_charge_e": 0.06, "atoms'_Hirshfeld_moments_muB": [0.0], "moment_of_the_cell_muB": 0.0, "highest_filled_and_lowest_empty_level_on_the_mesh_from_the_vacuum_eV": [-4.77, -1.39]}}, "free_atom's_unpaired_electrons": {"r²SCAN+rVV10": 0.0, "PBEsol": 0.0, "rev-vdW-DF2": 0.0, "HSE06+D3(BJ)": 0.0}, "bulk_metal_cohesive_energy_eV": {"r²SCAN+rVV10": 1.82, "PBEsol": 1.72, "rev-vdW-DF2": 1.37}, "clean_slab_in_r²SCAN+rVV10": {"band_edges_from_the_vacuum_on_a_3x3_mesh_through_Gamma_eV": [-6.04, -0.84]}, "other_runs": "Those of the lone adatom, the clean slab and the other references are in this pair's record of two atoms, and each smaller cluster's in its own.", "notes_on_the_results": {"doubts": ["With 4 Mg a learned potential gave a lower structure that came too near its periodic image, such as an endless chain, so a larger cell may hold a lower and longer shape.", "The program questioned the state or energy of the flat cluster in HSE06+D3(BJ) (dispersion_reference_change)."]}, "run_times": ["relaxations with a learned potential, and not DFT, 5 runs (54 atoms): 1 to 23 s each on one shared H100.", "search for a cluster's structures on the learned potential PET-MAD-S v1.6.0 (54 atoms): 223 s on 8 vCPUs (Intel Xeon).", "search for a cluster's structures on the learned potential PET-OMat-S v1.0.0 (54 atoms): 244 s on 8 vCPUs (AMD EPYC).", "r²SCAN+rVV10 points of a first look at a cluster, in the DFT code, 8 runs (54 atoms): 38 to 144 s each on 8 vCPUs (AMD EPYC, Intel Xeon).", "r²SCAN+rVV10 points of a first look at a cluster (first steps chosen on PET-OMat-S v1.0.0, corrected to them), in the DFT code, 4 runs (54 atoms): 52 to 99 s each on 8 vCPUs (AMD EPYC).", "r²SCAN+rVV10 points of a first look at a cluster (first steps chosen on PET-MAD-S v1.6.0, corrected to them), in the DFT code, 6 runs (54 atoms): 51 to 125 s each on 8 vCPUs (AMD EPYC, Intel Xeon).", "r²SCAN+rVV10 points that relax a cluster (first steps chosen on PET-OMat-S v1.0.0, corrected to them), in the DFT code, 2 runs (54 atoms): 49 to 52 s each on 8 vCPUs (AMD EPYC).", "r²SCAN+rVV10 points that relax a cluster (first steps chosen on PET-MAD-S v1.6.0, corrected to them), in the DFT code, 2 runs (54 atoms): 40 to 41 s each on 8 vCPUs (AMD EPYC).", "r²SCAN+rVV10 points that relax a cluster, with the search for lower states (first steps chosen on PET-MAD-S v1.6.0, corrected to them), in the DFT code (54 atoms): 127 s on 16 vCPUs (AMD EPYC).", "r²SCAN+rVV10 points that relax a cluster, with the search for lower states (first steps chosen on PET-OMat-S v1.0.0, corrected to them), in the DFT code (54 atoms): 90 s on 16 vCPUs (AMD EPYC).", "r²SCAN+rVV10 points that relax a cluster, with the search for lower states, in the DFT code, 2 runs (54 atoms): 87 to 191 s each on 16 vCPUs (AMD EPYC, Intel Xeon).", "PBEsol points that relax a cluster, with the search for lower states (first steps chosen on PET-MAD-S v1.6.0, corrected to them), in the DFT code (54 atoms): 57 s on 16 vCPUs (AMD EPYC).", "rev-vdW-DF2 points that relax a cluster, with the search for lower states (first steps chosen on PET-MAD-S v1.6.0, corrected to them), in the DFT code (54 atoms): 59 s on 16 vCPUs (AMD EPYC).", "HSE06+D3(BJ) single point of a cluster on its slab, with the search for lower states, in the DFT code, 2 runs (54 atoms): 323 to 464 s each on 32 vCPUs (AMD EPYC 9755).", "r²SCAN+rVV10 single points of a cluster lifted off its slab, with the search for lower states, in the DFT code, 2 runs (4 atoms): 82 to 93 s each on 8 vCPUs (AMD EPYC 9755).", "PBEsol points that relax a cluster, with the search for lower states, in the DFT code (54 atoms): 49 s on 16 vCPUs (AMD EPYC).", "rev-vdW-DF2 points that relax a cluster, with the search for lower states, in the DFT code (54 atoms): 213 s on 16 vCPUs (Intel Xeon).", "RPA single points on PBEsol's orbitals in the DFT code (54 atoms): 544 s on one H100."]}